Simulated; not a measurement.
{"property": "how strain changes a point defect's energies", "host": "zinc-blende InP", "formula": "InP", "defect": "Y on a site of In", "symbol": "Y_In", "method": "Plane-wave PAW DFT, in a supercell of 256 sites with one k-point away from Γ, Gaussian smearing of 0.01 eV and no symmetry, at 0 K and without vibrations, dispersion or spin–orbit coupling. Each charge starts from its own lowest site, structure and spin, which a search of many sites, rebonded shapes and random moves had found in r²SCAN and HSE06, without strain. HSE06 relaxed the atoms to 0.005 eV/Å without strain, and to 0.01 at each strain of the series. DD-r²SCAN and r²SCAN each moved the atoms again, without strain. Each method has its own lattice and elastic constants, and its cutoff's middle is 390 eV in HSE06, 450 eV in DD-r²SCAN and 450 eV in r²SCAN. DD-r²SCAN is a dielectric-dependent global hybrid on r²SCAN, whose 10.3% of exact exchange is the inverse of r²SCAN's optical permittivity. Each relaxed cell was searched for lower electronic states. A strained one starts from the unstrained structure and magnetic order, so another form may come lower under strain. Dipoles come from the stress less the perfect supercell's, averaged over the defect's own symmetry.", "known_error": "Against measurements, and as a share of their mean size, HSE06 missed the volumes of 12 dopants in Si, Ge, GaAs and diamond by 20% on average, the pressure shifts of 16 levels in Si, Ge, GaAs and InP by 19%, and the traceless dipoles of 6 defects in Si and diamond by 26%, with every clear sign right. Most of those levels' shifts are largely the band's own. No other host was checked, and so no oxide or nitride.", "definitions": "Strain and stress are positive in tension. The conventional cell's a lies along x and its b in the plane of x and y, and tensors are listed as xx, yy, zz, yz, xz and xy. The elastic dipole is minus the formation energy's slope in the strain, with the atoms' chemical potentials fixed. The relaxation volume is that energy's slope in the pressure, where 1 Å³ is 6.24 meV/GPa. It's the crystal's change of volume at a fixed number of sites. An atom's listed neighbours are only its nearest, and may leave out bonds that are over about a tenth longer. Under biaxial strain the crystal is a film on the named plane with a free face, and under uniaxial stress a bar along the named direction with free sides, both by linear elasticity.", "notes": [], "host_crystal": {"space_group": "F-43m", "a_b_c_Å": {"HSE06": [5.902, 5.902, 5.902], "DD-r²SCAN": [5.892, 5.892, 5.892], "r²SCAN": [5.907, 5.907, 5.907]}, "volume_per_atom_Å3": {"HSE06": 25.7, "DD-r²SCAN": 25.57, "r²SCAN": 25.76}, "bulk_modulus_GPa": {"HSE06": 69, "DD-r²SCAN": 71, "r²SCAN": 68}, "elastic_constants_in_HSE06_GPa": {"C11": 100, "C12": 54, "C44": 47}, "band_gap_eV": {"HSE06": 1.36, "DD-r²SCAN": 1.53, "r²SCAN": 1.03}, "gap_under_pressure_meV_per_GPa": {"HSE06": 88.5, "DD-r²SCAN": 87.7, "r²SCAN": 85.5}}, "states": [{"charge": 0, "net_spin_μB": 0, "structure_in_HSE06": {"point_group_within_0.04_Å": "-43m", "in_words": "One Y has 4 P at 2.69 Å, and lies on a site of In, which in the perfect crystal has 4 neighbours at a mean 2.56 Å.", "nearest_atoms_Å": ["Y 0.00 0.00 0.00", "P 1.55 -1.55 1.55", "P -1.55 -1.55 -1.55", "P -1.55 1.55 1.55", "P 1.55 1.55 -1.55"]}, "Bader_charges_and_volumes_in_HSE06": "Y +1.88 e and 17.7 Å³; the perfect host's In +0.99 e and 21.4 Å³; the perfect host's P -0.99 e and 30.0 Å³", "elastic_dipole_eV": {"HSE06": [4.8, 4.8, 4.8, 0.0, 0.0, 0.0], "DD-r²SCAN": [5.1, 5.1, 5.1, 0.0, 0.0, 0.0], "r²SCAN": [4.8, 4.8, 4.8, 0.0, 0.0, 0.0]}, "relaxation_volume_Å3": {"HSE06": 11.2, "DD-r²SCAN": 11.4, "r²SCAN": 11.2}, "slopes_of_the_formation_energy": {"meV_per_%_of_biaxial_strain": {"(0 0 1)": {"HSE06": -45, "DD-r²SCAN": -46, "r²SCAN": -43}}, "meV_per_%_of_strain_under_uniaxial_stress": {"[1 1 0]": {"HSE06": -22, "DD-r²SCAN": -23, "r²SCAN": -21}}}}], "agreement_of_the_methods": "Each of the defect's volumes and slopes has 3 methods. Of the 3 that aren't close to zero, they agree on every sign, and their range is a median 6% of the largest size.", "series_in_HSE06": {"hydrostatic_pressure": {"volume_change_%": [-1.5, 0.0, 1.5], "pressure_GPa": [1.08, 0.0, -1.0], "band_gap_eV": [1.456, 1.364, 1.272], "charge_0": {"change_in_formation_energy_meV": [74, 0, -71], "mean_distance_from_Y_to_its_4_nearest_P_Å": [2.673, 2.685, 2.697]}}, "biaxial_strain_on_(0 0 1)": {"strain_%": [-2.0, -1.0, 0.0, 1.0, 2.0], "stress_GPa": [-2.05, -0.99, 0.0, 0.94, 1.82], "volume_change_per_unit_strain": 0.93, "band_gap_eV": [1.398, 1.384, 1.364, 1.24, 1.119], "charge_0": {"change_in_formation_energy_meV": [77, 42, 0, -48, -101], "mean_distance_from_Y_to_its_4_nearest_P_Å": [2.671, 2.678, 2.685, 2.692, 2.7]}}, "uniaxial_stress_along_[1 1 0]": {"strain_%": [-1.0, 0.0, 1.0], "stress_GPa": [-0.97, 0.0, 0.94], "volume_change_per_unit_strain": 0.46, "band_gap_eV": [1.339, 1.364, 1.302], "charge_0": {"change_in_formation_energy_meV": [20, 0, -24], "mean_distance_from_Y_to_its_4_nearest_P_Å": [2.682, 2.685, 2.689]}}}, "run_times": ["HSE06 relaxation and search for lower states of the perfect supercell, in the DFT code (256 atoms): 72 s on one H200.", "HSE06 relaxation and search for lower states, in the DFT code (256 atoms): 69 s on one H100.", "HSE06 relaxations and searches for lower states under strain of the perfect supercell, in the DFT code, 3 runs (256 atoms): 112 to 225 s each on one H200.", "HSE06 relaxations and searches for lower states under strain, in the DFT code (256 atoms): 514 s on one H100.", "DD-r²SCAN relaxation and search for lower states of the perfect supercell, in the DFT code (256 atoms): 83 s on one H200.", "DD-r²SCAN relaxation and search for lower states, in the DFT code (256 atoms): 94 s on one H100.", "r²SCAN relaxation and search for lower states of the perfect supercell, in the DFT code (256 atoms): 167 s on 32 vCPUs (AMD EPYC).", "r²SCAN relaxation and search for lower states, in the DFT code (256 atoms): 481 s on 32 vCPUs (Intel Xeon)."]}